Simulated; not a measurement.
{"series": "Defects on a site of In in bixbyite In2O3, at the charge +2", "what_changes": "the guest", "about": "These values are gathered from the members' own records, and the series may have further members that aren't given here. A pair of members is compared in the methods that have both. The methods disagree on it if two put it in opposite orders, each by more than any stated margin, and it's otherwise too close to tell if one is within that margin. Signs are counted likewise. A percentage is null where the mean size is within the margin. Agreement between methods doesn't show that they're right.", "quantities": [{"quantity": "the relaxation volume with the Fermi level tied to the conduction band's edge, in Å³", "methods_and_checks": ["Plane-wave PAW DFT, from supercells' stresses, with each method on its own lattice. Against measurements, and as a share of their mean size, HSE06 missed the volumes of 12 dopants in Si, Ge, GaAs and diamond by 20% on average, the pressure shifts of 16 levels in Si, Ge, GaAs and InP by 19%, and the traceless dipoles of 6 defects in Si and diamond by 26%, with every clear sign right. Most of those levels' shifts are largely the band's own. No other host was checked, and so no oxide or nitride."], "members": [{"member": "As on a site of In", "HSE06": 3.0, "DD-r²SCAN": 2.3, "r²SCAN": 2.4}, {"member": "Au on a site of In", "HSE06": 9.6, "DD-r²SCAN": 9.1, "r²SCAN": 9.4}, {"member": "Bi on a site of In", "HSE06": 16.1, "DD-r²SCAN": 15.3, "r²SCAN": 15.9}, {"member": "Cr on a site of In", "HSE06": 5.2, "DD-r²SCAN": 4.5, "r²SCAN": 3.9}, {"member": "Fe on a site of In", "HSE06": 3.2, "DD-r²SCAN": 3.0, "r²SCAN": 1.6}, {"member": "Ir on a site of In", "HSE06": 8.6, "DD-r²SCAN": 8.2, "r²SCAN": 7.9}, {"member": "Mo on a site of In", "HSE06": 9.5, "DD-r²SCAN": 9.1, "r²SCAN": 8.9}, {"member": "Nb on a site of In", "HSE06": 9.9, "DD-r²SCAN": 9.6, "r²SCAN": 9.3}, {"member": "Os on a site of In", "HSE06": 8.6, "DD-r²SCAN": 8.3, "r²SCAN": 8.0}, {"member": "P on a site of In", "HSE06": 9.4, "DD-r²SCAN": 8.4, "r²SCAN": 8.0}, {"member": "Re on a site of In", "HSE06": 8.8, "DD-r²SCAN": 8.4, "r²SCAN": 8.2}, {"member": "Rh on a site of In", "HSE06": 8.0, "DD-r²SCAN": 7.4, "r²SCAN": 6.7}, {"member": "Ru on a site of In", "HSE06": 7.5, "DD-r²SCAN": 7.2, "r²SCAN": 6.9}, {"member": "Sb on a site of In", "HSE06": 10.7, "DD-r²SCAN": 10.0, "r²SCAN": 10.1}, {"member": "Ta on a site of In", "HSE06": 10.0, "DD-r²SCAN": 9.7, "r²SCAN": 9.2}, {"member": "Tc on a site of In", "HSE06": 8.0, "DD-r²SCAN": 7.7, "r²SCAN": 7.5}, {"member": "vanadium on a site of In", "HSE06": 6.2, "DD-r²SCAN": 5.4, "r²SCAN": 4.9}], "agreement": {"margin": 0.7, "all methods": {"on_each_member's_sign": {"agree": 17, "disagree": 0}, "on_each_pair's_order": {"agree": 105, "disagree": 0, "too_close_to_tell": 31}}, "DD-r²SCAN against HSE06": {"on_each_member's_sign": {"agree": 17, "disagree": 0}, "on_each_pair's_order": {"agree": 106, "disagree": 0, "too_close_to_tell": 30}, "mean_difference": -0.512, "mean_absolute_difference_as_percent_of_the_mean_size": 6.1, "mean_absolute_difference_in_changes_between_members_as_percent_of_their_mean_size": 8.3}, "r²SCAN against HSE06": {"on_each_member's_sign": {"agree": 17, "disagree": 0}, "on_each_pair's_order": {"agree": 107, "disagree": 0, "too_close_to_tell": 29}, "mean_difference": -0.794, "mean_absolute_difference_as_percent_of_the_mean_size": 9.5, "mean_absolute_difference_in_changes_between_members_as_percent_of_their_mean_size": 14.3}}}]}